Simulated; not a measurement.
{"formula": "Sr2ScAlO5", "space_group": "Ima2", "property": "infrared spectrum", "method": {"name": "r²SCAN, from the harmonic vibrations at Γ and the Born charges", "program": "dft", "known_error": "In our tests of r²SCAN on 200 measured infrared and Raman lines of 41 crystals, half of the frequencies were within 1.6% and nine in ten within 7%, soft ones worst, but no intensity was compared with a measurement."}, "notes": ["By symmetry, the optical modes are 12A2, seen in Raman spectra alone; and 13A1 + 12B1 + 14B2, seen in both Raman and infrared spectra.", "Only a few kinds of bond are examined in naming a mode's motion, so it may also stretch others.", "The lines are at their harmonic, transverse frequencies. Stability away from Γ wasn't calculated. Intensities are areas, averaged over directions and for a mole of the formula as it's written. A relative one has the largest as 100, and is null where symmetry forbids the line. Brackets give the direction of the field that is absorbed. Only the main shares of the kinetic energy are given.", "The remaining notes are on the crystal's structure and ground state.", "The gap in r²SCAN is typically 20 to 30% too narrow, by our tests."], "caution": "Some of these results are doubtful; see the notes after them.", "values": {"infrared_active_lines": 39, "strongest_line_cm-1": 798, "its_intensity_km_per_mol": 799, "total_intensity_km_per_mol": 7336, "highest_polar_longitudinal_frequency_cm-1": 874, "lines": [{"frequency_cm-1": 73, "symmetry": "B1 (∥ a)", "relative_intensity": 0, "raman_active": true, "kinetic_energy": "Sr 77%, O 22%"}, {"frequency_cm-1": 87, "symmetry": "A1 (∥ c)", "relative_intensity": 5, "raman_active": true, "kinetic_energy": "O 46%, Sr 43%"}, {"frequency_cm-1": 95, "symmetry": "A2", "relative_intensity": null, "raman_active": true, "kinetic_energy": "Sr 91%"}, {"frequency_cm-1": 106, "symmetry": "B2 (∥ b)", "relative_intensity": 0, "raman_active": true, "kinetic_energy": "Sr 94%"}, {"frequency_cm-1": 114, "symmetry": "A1 (∥ c)", "relative_intensity": 44, "raman_active": true, "kinetic_energy": "O 58%, Sr 32%"}, {"frequency_cm-1": 122, "symmetry": "A2", "relative_intensity": null, "raman_active": true, "kinetic_energy": "Sr 95%"}, {"frequency_cm-1": 129, "symmetry": "B2 (∥ b)", "relative_intensity": 0, "raman_active": true, "kinetic_energy": "Sr 94%"}, {"frequency_cm-1": 135, "symmetry": "B1 (∥ a)", "relative_intensity": 3, "raman_active": true, "kinetic_energy": "Sr 85%"}, {"frequency_cm-1": 146, "symmetry": "B1 (∥ a)", "relative_intensity": 0, "raman_active": true, "kinetic_energy": "O 76%, Sr 23%"}, {"frequency_cm-1": 146, "symmetry": "A2", "relative_intensity": null, "raman_active": true, "kinetic_energy": "Sr 85%"}, {"frequency_cm-1": 171, "symmetry": "A1 (∥ c)", "relative_intensity": 1, "raman_active": true, "kinetic_energy": "Sr 73%, O 23%"}, {"frequency_cm-1": 174, "symmetry": "B1 (∥ a)", "relative_intensity": 22, "raman_active": true, "kinetic_energy": "Sr 46%, O 25%, Sc 24%"}, {"frequency_cm-1": 187, "symmetry": "A2", "relative_intensity": null, "raman_active": true, "kinetic_energy": "O 80%, Sr 16%"}, {"frequency_cm-1": 191, "symmetry": "B2 (∥ b)", "relative_intensity": 41, "raman_active": true, "kinetic_energy": "O 38%, Sr 35%, Sc 19%"}, {"frequency_cm-1": 198, "symmetry": "A1 (∥ c)", "relative_intensity": 3, "raman_active": true, "kinetic_energy": "Sr 57%, O 28%"}, {"frequency_cm-1": 199, "symmetry": "B2 (∥ b)", "relative_intensity": 3, "raman_active": true, "kinetic_energy": "O 80%"}, {"frequency_cm-1": 208, "symmetry": "B2 (∥ b)", "relative_intensity": 0, "raman_active": true, "kinetic_energy": "O 49%, Sc 27%, Al 21%"}, {"frequency_cm-1": 216, "symmetry": "A1 (∥ c)", "relative_intensity": 17, "raman_active": true, "kinetic_energy": "O 59%, Sr 30%"}, {"frequency_cm-1": 220, "symmetry": "B1 (∥ a)", "relative_intensity": 3, "raman_active": true, "kinetic_energy": "O 86%"}, {"frequency_cm-1": 231, "symmetry": "B1 (∥ a)", "relative_intensity": 39, "raman_active": true, "kinetic_energy": "O 58%, Sc 33%"}, {"frequency_cm-1": 235, "symmetry": "B2 (∥ b)", "relative_intensity": 14, "raman_active": true, "kinetic_energy": "Sc 82%"}, {"frequency_cm-1": 252, "symmetry": "A2", "relative_intensity": null, "raman_active": true, "kinetic_energy": "O 84%"}, {"frequency_cm-1": 265, "symmetry": "A2", "relative_intensity": null, "raman_active": true, "kinetic_energy": "O 96%"}, {"frequency_cm-1": 274, "symmetry": "B1 (∥ a)", "relative_intensity": 29, "raman_active": true, "kinetic_energy": "O 86%"}, {"frequency_cm-1": 280, "symmetry": "A1 (∥ c)", "relative_intensity": 0, "raman_active": true, "kinetic_energy": "O 90%"}, {"frequency_cm-1": 303, "symmetry": "A1 (∥ c)", "relative_intensity": 58, "raman_active": true, "kinetic_energy": "Sc 52%, O 44%"}, {"frequency_cm-1": 311, "symmetry": "B2 (∥ b)", "relative_intensity": 99, "raman_active": true, "kinetic_energy": "O 57%, Sc 41%"}, {"frequency_cm-1": 320, "symmetry": "B2 (∥ b)", "relative_intensity": 0, "raman_active": true, "kinetic_energy": "O 93%"}, {"frequency_cm-1": 349, "symmetry": "A1 (∥ c)", "relative_intensity": 13, "raman_active": true, "kinetic_energy": "O 74%, Al 23%"}, {"frequency_cm-1": 350, "symmetry": "A2", "relative_intensity": null, "raman_active": true, "kinetic_energy": "O 86%"}, {"frequency_cm-1": 355, "symmetry": "B1 (∥ a)", "relative_intensity": 64, "raman_active": true, "kinetic_energy": "O 72%, Al 18%"}, {"frequency_cm-1": 357, "symmetry": "B2 (∥ b)", "relative_intensity": 18, "raman_active": true, "kinetic_energy": "O 94%"}, {"frequency_cm-1": 372, "symmetry": "A2", "relative_intensity": null, "raman_active": true, "kinetic_energy": "O 58%, Al 41%"}, {"frequency_cm-1": 401, "symmetry": "A1 (∥ c)", "relative_intensity": 46, "raman_active": true, "kinetic_energy": "O 64%, Al 34%"}, {"frequency_cm-1": 413, "symmetry": "B1 (∥ a)", "relative_intensity": 0, "raman_active": true, "kinetic_energy": "Sc 78%"}, {"frequency_cm-1": 428, "symmetry": "A2", "relative_intensity": null, "raman_active": true, "kinetic_energy": "Sc 80%"}, {"frequency_cm-1": 436, "symmetry": "B2 (∥ b)", "relative_intensity": 17, "raman_active": true, "kinetic_energy": "O 69%, Al 29%"}, {"frequency_cm-1": 453, "symmetry": "A2", "relative_intensity": null, "raman_active": true, "kinetic_energy": "O 99%"}, {"frequency_cm-1": 488, "symmetry": "B1 (∥ a)", "relative_intensity": 0, "raman_active": true, "kinetic_energy": "O 72%, Sc 17%"}, {"frequency_cm-1": 488, "symmetry": "A1 (∥ c)", "relative_intensity": 0, "raman_active": true, "kinetic_energy": "Al 57%, O 41%"}, {"frequency_cm-1": 519, "symmetry": "A1 (∥ c)", "relative_intensity": 82, "raman_active": true, "kinetic_energy": "O 91%"}, {"frequency_cm-1": 532, "symmetry": "B1 (∥ a)", "relative_intensity": 0, "raman_active": true, "kinetic_energy": "O 100%"}, {"frequency_cm-1": 545, "symmetry": "B2 (∥ b)", "relative_intensity": 93, "raman_active": true, "kinetic_energy": "O 86%"}, {"frequency_cm-1": 549, "symmetry": "B2 (∥ b)", "relative_intensity": 0, "raman_active": true, "kinetic_energy": "Al 79%, O 20%"}, {"frequency_cm-1": 705, "symmetry": "A2", "relative_intensity": null, "raman_active": true, "kinetic_energy": "O 90%"}, {"frequency_cm-1": 707, "symmetry": "B2 (∥ b)", "relative_intensity": 35, "raman_active": true, "kinetic_energy": "O 79%, Al 21%", "motion": "stretches Al–O"}, {"frequency_cm-1": 754, "symmetry": "A1 (∥ c)", "relative_intensity": 46, "raman_active": true, "kinetic_energy": "O 79%, Al 21%", "motion": "stretches Al–O"}, {"frequency_cm-1": 769, "symmetry": "A1 (∥ c)", "relative_intensity": 3, "raman_active": true, "kinetic_energy": "O 78%, Al 21%", "motion": "stretches Al–O"}, {"frequency_cm-1": 798, "symmetry": "B1 (∥ a)", "relative_intensity": 100, "raman_active": true, "kinetic_energy": "O 55%, Al 45%", "motion": "stretches Al–O"}, {"frequency_cm-1": 811, "symmetry": "A2", "relative_intensity": null, "raman_active": true, "kinetic_energy": "O 67%, Al 33%", "motion": "stretches Al–O"}, {"frequency_cm-1": 811, "symmetry": "B2 (∥ b)", "relative_intensity": 17, "raman_active": true, "kinetic_energy": "O 91%", "motion": "stretches Al–O"}]}, "structure": {"cell": {"a": 14.793, "b": 5.899, "c": 5.667}, "sites": [["Sr", "8c", 0.1147, 0.0177, 0], ["Sc", "4a", 0, 0, 0.4964], ["Al", "4b", 0.25, 0.5741, 0.0169], ["O", "4b", 0.25, 0.6981, 0.3066], ["O", "8c", 0.0132, 0.7478, 0.248], ["O", "8c", 0.1475, 0.0692, 0.4848]], "relaxed_in": "r²SCAN", "starting_structure": "a guess, made by putting other elements into another crystal's structure, and relaxing or resizing it with learned potentials"}, "ground_state": {"method": "r²SCAN", "program": "dft", "energy_above_hull_meV_per_atom": 0, "magnetic_order": "none"}, "notes_on_the_results": {"notes": ["The second strongest line, at 311 cm⁻¹, is 99% as strong as the strongest, so a small error could make them change places.", "The Born charges, as means over directions and each element's atoms, are 2.43 for Sr, 3.95 for Sc, 2.58 for Al and −2.28 for O. A line's dipole needn't follow from the mean Born charges, since their principal values run from 3.12 to 4.52 for Sc and from −3.76 to −1.62 for O."]}, "run_times": {"this_property": ["r²SCAN DFPT Γ-point phonons, permittivity and Born charges with their ground state (18 atoms, 32 k-points, further k-points of its own for the field's response): 33 s on 16 vCPUs (AMD EPYC)."]}}